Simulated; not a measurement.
{"series": "Pairs of Al on a site of Si with a defect on a site of Si in β-Si3N4, at the charge -2", "what_changes": "the partner", "about": "These values are gathered from the members' own records, and the series may have further members that aren't given here. A pair of members is compared in the methods that have both. The methods disagree on it if two put it in opposite orders, each by more than any stated margin, and it's otherwise too close to tell if one is within that margin. Signs are counted likewise. A percentage is null where the mean size is within the margin. Agreement between methods doesn't show that they're right.", "quantities": [{"quantity": "the relaxation volume with the Fermi level tied to the valence band's edge, in Å³", "methods_and_checks": ["Plane-wave PAW DFT, from supercells' stresses, with each method on its own lattice. Against measurements, and as a share of their mean size, HSE06 missed the volumes of 12 dopants in Si, Ge, GaAs and diamond by 20% on average, the pressure shifts of 16 levels in Si, Ge, GaAs and InP by 19%, and the traceless dipoles of 6 defects in Si and diamond by 26%, with every clear sign right. Most of those levels' shifts are largely the band's own. No other host was checked, and so no oxide or nitride."], "members": [{"member": "Al on a site of Si", "note": "In the search this pair lay above its separated parts at every Fermi level, so it isn't bound, and would last only while they can't move.", "HSE06": 9.6, "DD-r²SCAN": 9.5, "r²SCAN": 9.7}, {"member": "B on a site of Si", "note": "In the search this pair lay above its separated parts at every Fermi level, so it isn't bound, and would last only while they can't move.", "HSE06": -2.0, "DD-r²SCAN": -1.8, "r²SCAN": -1.8}, {"member": "C on a site of Si", "note": "In the search this pair lay above its separated parts at every Fermi level, so it isn't bound, and would last only while they can't move.", "HSE06": 1.3, "DD-r²SCAN": 1.4, "r²SCAN": 1.5}, {"member": "Mg on a site of Si", "note": "In the search this pair lay above its separated parts at every Fermi level, so it isn't bound, and would last only while they can't move.", "HSE06": 14.7, "DD-r²SCAN": 14.5, "r²SCAN": 14.8, "HSEsol": 14.3}], "agreement": {"margin": 0.7, "all methods": {"on_each_member's_sign": {"agree": 4, "disagree": 0}, "on_each_pair's_order": {"agree": 6, "disagree": 0}}, "DD-r²SCAN against HSE06": {"on_each_member's_sign": {"agree": 4, "disagree": 0}, "on_each_pair's_order": {"agree": 6, "disagree": 0}, "mean_difference": 0.0, "mean_absolute_difference_as_percent_of_the_mean_size": 2.2, "mean_absolute_difference_in_changes_between_members_as_percent_of_their_mean_size": 2.4}, "r²SCAN against HSE06": {"on_each_member's_sign": {"agree": 4, "disagree": 0}, "on_each_pair's_order": {"agree": 6, "disagree": 0}, "mean_difference": 0.15, "mean_absolute_difference_as_percent_of_the_mean_size": 2.2, "mean_absolute_difference_in_changes_between_members_as_percent_of_their_mean_size": 0.7}}}]}